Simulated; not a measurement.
{"reaction": "WCl5 + SiHCl → W(SiHCl2)Cl4", "what": "Insertion in the gas: SiHCl inserts into the W–Cl bond.", "about": "One reaction of two uncharged molecules in the gas. The first is a precursor for atomic layer or chemical vapour deposition, a fragment of one or the product of its earlier exchanges, and the other a co-reactant, etchant, by-product or radical that it may meet. Such reactions run where doses overlap, and are only analogues of those on a surface. The reaction was listed by rule, so the same pair may react faster in another way, and its molecules may never have been made. Each is taken as a monomer, though some, such as BH3 and many of Al's, dimerise. Formulas show which atoms are joined, and no multiple bonds.", "method": {"program": "PySCF 2.15.1, in Gaussian basis sets with density fitting. Elements beyond Kr have scalar-relativistic core potentials, and lighter ones no relativity.", "search": "The learned potential OrbMol-v2 searched each molecule's shapes, conformers and spins. It sought the path from random guesses with the bonds half made, and by drawing the free molecules together, and followed each saddle down on both sides. Isomers of one complex are taken to interconvert freely.", "structures": "The lowest few forms of each molecule and the lowest path's saddles were relaxed in ωB97X-D3(BJ), in def2-TZVP with def2-SVP on C and H. So were that path's intermediates, and the reactants' complex and the deepest one where the potential binds them by over 34 kJ/mol, in one whole spin. That functional also gave the harmonic vibrations (by finite differences), the dipoles, the Mayer bond orders and the Hirshfeld charges, whose free atoms are spherical, spin-restricted Hartree–Fock ones.", "energies": "Single points on those structures in def2-TZVPD, with no counterpoise correction. ωB97M-V is the main method, and each molecule has the spin that is lowest in it. Open shells are unrestricted, and so is a singlet saddle, pair's complex or molecule with a partly filled d shell, where ωB97X-D3(BJ) finds that lower. Those states were tested for stability only in that functional, from which the others start. The d⁰ molecules of Cr, Ru and Os were tested too, unless a doubt says otherwise, but are taken as open shells only where all four functionals prefer that by 8 kJ/mol or more, since exact exchange favours it. Other singlet molecules are restricted and untested. r²SCAN has no exact exchange, and usually puts barriers too low. Spin–orbit coupling is left out, but for the levels of free O, OH and halogen atoms, which are from separate first-order PBE0 runs in our DFT code.", "CCSD(T)": "On restricted Hartree–Fock orbitals with a frozen core, in def2-TZVPP, plus MP2's change on going to def2-QZVPP. It isn't extrapolated to a complete basis. Transition metals' outer s and p shells, and the d shells of Ga to Br and In to I, are correlated in these valence bases with no counterpoise correction, which overbinds their saddles and complexes (by up to 26 kJ/mol, or 39%, in a few tests in MP2).", "thermal_terms": "Ideal gases at 1 bar, of rigid rotors with unscaled harmonic vibrations, each in one conformer. The entropy of modes under about 100 cm⁻¹ is damped by Grimme's formula. All the methods share these terms.", "rates": "Transition-state theory from the free reactants over each saddle, with Eckart's tunnelling. That is in series with their meeting, as hard spheres 5 Å across, and with the products' parting, by detailed balance with such a meeting (or for a single product, with its falling apart at kT/h). They're forward rates, in the limit of high pressure, with any complex in a steady state. An error of 10 kJ/mol changes one eightfold at 300 °C. The shared entropies' error can be tenfold too, and isn't in the spread."}, "known_errors": ["Against measurements on small molecules, ωB97M-V missed three of our five marks. Its reaction enthalpies are off by 7 kJ/mol on average (8%) in 27 cases with no transition metal, which passed, and by 20 (24%) in 14 with one, which missed. Its 16 rates of abstraction are off threefold on average, which passed. Its 12 other rates are off twentyfold, and their changes between like cases by 106%, which missed. The worst are its only two of transition metals: Ti(NMe2)4 with NH3 is ten million times too slow, for no known reason, and Fe(CO)4 with H2, which changes spin, 20,000 times too fast. Its 20 activation energies are off by 7 kJ/mol (42%), which missed. In that order CCSD(T), which lacks that Ti case, is off by 6%, 16%, elevenfold, eightfold and 21%. Four more cases have no calculated rate. Nearly all the rates are of silanes and germanes, and none is of Mo, W, Ru, Rh or Ir, nor of an exchange between centres, a silylation, an addition to an oxo or a transfer of O.", "In 47 random cases with a rate, most of them small, a separate search from other random starts gave one over ten times higher in 1 (2%), by 300,000 times, and over ten times lower in 2.", "DFT refines only the potential's lowest saddle for a stage, unless that fails. "], "molecules": {"WCl5": {"spin": "doublet", "reacting_bonds": ["W–Cl 2.30 Å, order 1.10"], "charges_e": ["W +0.51"], "dipole_D": 0.77, "symmetry_number": 6}, "SiHCl": {"spin": "singlet", "dipole_D": 1.05, "symmetry_number": 1}, "W(SiHCl2)Cl4": {"spin": "doublet", "reacting_bonds": ["W–Si 2.49 Å, order 0.86", "Si–Cl 2.09 Å, order 0.99"], "charges_e": ["W +0.36", "Si +0.24"], "dipole_D": 1.67, "symmetry_number": 1}}, "the_parted_bond_in_the_product": "W–Cl 2.73 Å, order 0.31", "reaction_enthalpy_at_298_K_kJ_mol": {"ωB97M-V": -213.7, "PW6B95-D3(BJ)": -220.4, "PBE0-D3(BJ)": -228.2, "r²SCAN-D4": -221.0, "CCSD(T)": -214.2, "range": "14.5 kJ/mol, 7% of their mean size", "signs": "agree"}, "of_which_zero_point_kJ_mol": 11.9, "reaction_entropy_at_298_K_J_mol_K": -165.2, "ωB97M-V_reaction_free_energy_at_1_bar_kJ_mol": {"100 °C": -151.7, "200 °C": -134.9, "300 °C": -118.2, "400 °C": -101.6}, "paths": [{"whole_spin": "doublet", "tries": 64, "path": "The lowest found. A lower one may exist.", "stages": [{"no_barrier": "On the potential the free reactants can fall together into the product with no barrier. ωB97X-D3(BJ) single points at 19 places on that approach, from +2 to -271 kJ/mol over those molecules in their lowest spins, show none over 4 kJ/mol, though one between two of them wouldn't show, and that functional and basis tend to bind more than ωB97M-V does."}], "lowest_complexes_found": [{"what": "the reactants' complex", "enthalpy_over_the_free_reactants_at_298_K_kJ_mol": {"ωB97M-V": -109.9, "PW6B95-D3(BJ)": -120.4, "PBE0-D3(BJ)": -122.9, "r²SCAN-D4": -118.0, "range": "13.0 kJ/mol, 11% of their mean size", "signs": "agree"}, "entropy_at_298_K_J_mol_K": -163.1, "parting": ["W–Cl 2.52 Å, order 0.49"], "forming": ["W–Si 3.13 Å, order 0.20", "Si–Cl 2.24 Å, order 0.78"], "other_bonds_between_the_two": ["W–H 1.82 Å, order 0.50"], "charge_on_the_first_reactants_atoms_e": 0.0, "spin_on_them": 1.01}]}], "rates": {"no_saddle": "The methods enter only by the reaction's free energy, so their agreement says nothing of the rate's error.", "°C": [100, 200, 300, 400], "log10_rate_constant_cm3_per_molecule_and_s": {"hard spheres": [-9.5, -9.5, -9.4, -9.4]}, "ωB97M-V_log10_chance_per_collision": [0.0, 0.0, 0.0, 0.0], "ωB97M-V_limited_at_300_°C_by": "the reactants' meeting, so this is only a ceiling, and the need to line up can make the real rate far lower"}, "doubts": ["A single product has to lose its energy in collisions, so at a reactor's low pressure the rate can be far lower, or the product may fall apart in another way.", "An open 5d shell has strong spin–orbit coupling, which is left out, and can move these energies by tens of kJ/mol."], "notes_on_the_results": {"doubts": ["In the product the parted bond is only 0.43 Å longer than it was, so some of it remains, as a bridge or as in a σ complex."]}, "run_times": ["search over shapes, conformers and spins, with the learned potential OrbMol-v2, 3 runs (3 to 9 atoms): 14 to 39 s each on 4 vCPUs (AMD EPYC).", "ωB97X-D3(BJ) relaxations and vibrations, and single points in four functionals, in PySCF, 2 runs (6 to 9 atoms): 1,667 to 1,793 s each on 16 vCPUs (AMD EPYC).", "ωB97X-D3(BJ) relaxations and vibrations, and single points in four functionals, in PySCF (3 atoms): 33 s on 4 vCPUs (AMD EPYC).", "search for a reaction's path, with the learned potential OrbMol-v2 (9 atoms): 203 s on 16 vCPUs (AMD EPYC).", "ωB97X-D3(BJ) single points along a path, in PySCF (9 atoms): 3,667 s on 16 vCPUs (AMD EPYC).", "ωB97X-D3(BJ) relaxation of a complex, its vibrations, and single points in four functionals, in PySCF (9 atoms): 1,106 s on 16 vCPUs (AMD EPYC).", "CCSD(T) in a triple-zeta basis, and MP2 in that and a quadruple-zeta one, in PySCF (6 atoms): 5,439 s on 16 vCPUs (AMD EPYC).", "CCSD(T) in a triple-zeta basis, and MP2 in that and a quadruple-zeta one, in PySCF (3 atoms): 40 s on 4 vCPUs (AMD EPYC).", "CCSD(T) in a triple-zeta basis, and MP2 in that and a quadruple-zeta one, in PySCF (9 atoms): 17,926 s on 32 vCPUs (AMD EPYC)."]}